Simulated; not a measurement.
{"property": "cleavage with guests", "host": "RuAl", "host_structure": "B2", "plane": "(1 1 0)", "guest": "H between sites", "coverage": "1.99 per nm², which is 1 in 4 of the plane's own cells", "series": ["The cleavage of B2 RuAl on (1 1 0), with guests between sites, 1 in 4 cells", "The cleavage of B2 RuAl on (1 1 0), with H between sites"], "definition": "The guests lie in an ordered sheet at the cut. The work of separation is the energy to part the crystal at a cut, per unit area, and so is the sum of the two new faces' energies. The rigid one moves the two sides apart with no atom relaxed, and the traction is its slope with the opening. The relaxed work's change for each guest is the guest's energy on the new face less that in the crystal, which is the segregation energy in Rice and Wang's theory of embrittlement. A negative one weakens the crystal. The number of guests is fixed, as in a fast fracture, and every cell is neutral. The relaxed work takes them from their lowest form in the crystal to their lowest on a face, and the rigid one parts the crystal as it has relaxed around them. The rigid values are those of one cut. The cut one layer further along, or one that leaves the guests on the other half, can be weaker. Other defects of the same atoms in the crystal, such as a guest on a host atom's site, with that atom pushed out, weren't searched, and may be lower. The z axis is the plane's normal, so a slab's upper face is (1 1 0).", "method": "r²SCAN in VASP 6.6.1 (a patched build), on 56 sites that are 14.8 Å thick, in a cell of 7.30 × 7.30 Å at 71°, with about 12.5 Å of vacuum once they're apart. The learned potential PET-MAD ranked the plane's cuts, of which r²SCAN's lowest was taken, and searched the clean faces for a reconstruction in this cell. It then relaxed the guest from a grid over the faces and from just under them, and from the crystal's empty spheres near the cut, in 175 relaxations. r²SCAN relaxed the lowest forms, and every value and structure here is DFT's. In the crystal the plane's lattice and the cell's lean were held, and its height relaxed on the coarser mesh, so the traction at no opening isn't quite zero. The guest was given no moment of its own in its relaxations. In the guest's relaxations, the host's own atoms were given moments only on a face whose clean form has some. Proposed forms in which a layer peels off were left out, since in a metastable crystal they begin another phase. So were clean faces on which the search's heat or hard shakes had put an atom on another element's site, or sunk one metal below another, which takes diffusion. The slab's middle, with 8 of its atoms, was held as in the crystal. The rest was relaxed on 12 k-points, and the energy is on 32 k-points, with Methfessel–Paxton smearing of 0.2 eV and, where its faces differ, a dipole correction. A relaxation had that only if the slab has a gap and its two vacuum levels differ by over 1 eV. The closed cell has the same points in the plane, and its cut was opened by lengthening its third vector, with fewer points along that as it opens, which can move the curve's tail by up to 3% of the work. All values are from plane waves to 600 eV and the PAW datasets Ru_sv_GW, Al and H_GW. Stresses were corrected for the basis's Pulay stress. Moments, parallel on each face, were tried on any d elements among the atoms that lose bonds. A magnetic state is given if it's over 4 meV lower, so where moments are just setting in, a traction can be too high by a few per cent of the peak. PBEsol, RPBE and r²SCAN+rVV10 repeated the key energies, and the traction at r²SCAN's peak, as single points on its structures, strained to their own lattices, but for r²SCAN+rVV10, which is on r²SCAN's. The other functionals had the starting moments of r²SCAN's magnetic states, and tried no others. Bader's charges are from critic2. Neighbours are listed out to 3.15 Å, or to 1.22 times the nearest one's distance if that is more, and gaps are those on the k-mesh. There is no spin–orbit coupling, zero-point motion or temperature.", "known_errors": "Values of this sort haven't been checked against measurements. In a few tests, a finer k-mesh, a thicker slab or single points in a second code, our DFT code, moved a guest's change in the relaxed work by about 0.01 eV, or under 1% of its cell's work. A harder search of 9 random cases moved none by over 0.01 eV. Those forms are included, but a face, or a guest on a site, may have a lower one too. The changes in the rigid work and the traction depend far more on the guest's form, and on how it lies to the cut: with N in AlN, two equally low forms give the first as 0.0 and −1.0 eV. ", "doubts": ["Some of these results are doubtful; see the notes after them."], "change_in_the_relaxed_work_eV_per_guest": {"r2SCAN": -1.12, "PBEsol": -1.07, "RPBE": -1.05, "r2SCAN+rVV10": -1.11}, "agreement_on_that_change": "The methods agree on the sign. They span 0.07 eV, or 6% of their mean size.", "change_in_the_relaxed_work_percent": {"r2SCAN": -7.3, "PBEsol": -6.8, "RPBE": -7.9, "r2SCAN+rVV10": -6.5}, "change_in_the_rigid_work_eV_per_guest": {"r2SCAN": -0.55, "PBEsol": -0.52, "RPBE": -0.55, "r2SCAN+rVV10": -0.54}, "change_in_the_peak_traction_percent": {"r2SCAN": -1.2, "PBEsol": -1.0, "RPBE": -1.4, "r2SCAN+rVV10": -1.2}, "agreement_on_the_traction's_change": "Every method is within 1.5 percentage points of zero.", "relaxed_work_of_separation_J_per_m2": {"with_guests": {"r2SCAN": 4.51, "PBEsol": 4.72, "RPBE": 3.8, "r2SCAN+rVV10": 5.08}, "clean": {"r2SCAN": 4.87, "PBEsol": 5.06, "RPBE": 4.12, "r2SCAN+rVV10": 5.44}}, "peak_traction_GPa": {"with_guests": {"r2SCAN": 34.9, "PBEsol": 34.5, "RPBE": 29.7, "r2SCAN+rVV10": 36.2}, "clean": {"r2SCAN": 35.3, "PBEsol": 34.9, "RPBE": 30.1, "r2SCAN+rVV10": 36.6}}, "cut": {"bonds_broken_in_the_cell": "16 Ru–Al of 2.58 Å, 8 Ru–Ru of 2.98 Å, 8 Al–Al of 2.98 Å", "outermost_atoms": "4 Ru + 4 Al on both faces", "gap_between_its_atomic_planes_ang": 2.11}, "perfect_crystal_r2SCAN": {"space_group": "Pm-3m (221)", "conventional_cell_to_which_the_indices_refer": {"a_ang": 2.981}, "atoms": [{"element": "Ru", "neighbours_ang": "8 Al at 2.582, 6 Ru at 2.981", "bader_charge_e": -2.05}, {"element": "Al", "neighbours_ang": "8 Ru at 2.582, 6 Al at 2.981", "bader_charge_e": 2.05}]}, "guest_in_the_crystal_r2SCAN": {"distance_from_the_cut's_middle_ang": 0.0, "neighbours_ang": "2 Ru at 1.668, 2 Al at 1.849, 2 Al at 2.590, 2 Ru at 2.795", "bader_charge_e": -0.51, "expansion_along_the_normal_ang": 0.04, "starts_on_the_coarser_mesh": [{"start": "one of the search's", "ended": "as the one given"}, {"start": "one of the search's", "energy_eV": 0.01}, {"start": "a shake of the best", "energy_eV": 0.0}], "structure": {"cell_ang": [[5.962, -4.216, 0.0], [5.962, 4.216, 0.0], [0.0, -2.108, 14.795]], "atoms_ang": ["Ru -0.003 2.103 1.058", "Al -1.503 0.003 1.046", "Ru -0.004 4.208 3.174", "Al -1.498 2.098 3.171", "Ru -0.009 6.320 5.288", "Al -1.496 4.214 5.286", "Ru -0.010 8.429 7.394", "Al -1.497 6.320 7.393", "Ru -0.009 10.538 9.500", "Al -1.494 8.428 9.507", "Ru -0.004 12.649 11.613", "Al -1.505 10.548 11.607", "Ru -0.003 14.755 13.730", "Al -1.547 12.715 13.663", "Ru 2.989 2.100 1.052", "Al 1.502 0.013 1.050", "Ru 2.980 4.207 3.175", "Al 1.484 2.101 3.168", "Ru 2.977 6.323 5.290", "Al 1.487 4.214 5.284", "Ru 2.973 8.429 7.394", "Al 1.483 6.321 7.395", "Ru 2.977 10.535 9.498", "Al 1.474 8.428 9.500", "Ru 2.980 12.650 11.613", "Al 1.495 10.548 11.594", "Ru 2.989 14.757 13.735", "Al 1.490 12.666 13.721", "Ru 5.974 2.141 1.096", "Al 4.415 -0.073 1.125", "Ru 5.954 4.202 3.159", "Al 4.457 2.094 3.180", "Ru 5.955 6.324 5.283", "Al 4.468 4.214 5.281", "Ru 5.957 8.429 7.394", "Al 4.465 6.322 7.394", "Ru 5.955 10.534 9.504", "Al 4.466 8.429 9.502", "Ru 5.954 12.656 11.629", "Al 4.464 10.544 11.616", "Ru 5.974 14.716 13.692", "Al 4.459 12.639 13.742", "Ru 8.921 2.085 1.055", "Al 7.452 -0.024 1.067", "Ru 8.925 4.210 3.194", "Al 7.457 2.094 3.194", "Ru 8.935 6.321 5.285", "Al 7.436 4.214 5.287", "Ru 8.938 8.429 7.394", "Al 7.445 6.321 7.393", "Ru 8.935 10.537 9.503", "Al 7.449 8.428 9.504", "Ru 8.925 12.648 11.594", "Al 7.446 10.541 11.620", "Ru 8.921 14.773 13.732", "Al 7.464 12.629 13.737", "H -6.570 1.051 -0.004"]}}, "guest_on_a_face_r2SCAN": {"face": "upper", "height_over_the_host's_outermost_atom_ang": 0.9, "neighbours_ang": "2 Ru at 1.790, 1 Al at 2.053, 1 Al at 2.690, 1 Al at 3.037", "bader_charge_e": -0.38, "moment_muB": 0.0, "work_function_eV": {"upper_face": 4.76, "lower_face": 4.79}, "moment_muB_per_cell": 0.8, "starts_on_the_coarser_mesh": [{"start": "one of the search's", "ended": "as the one given"}, {"start": "one of the search's", "energy_eV": 0.35, "face": "upper", "height_over_the_host's_outermost_atom_ang": 1.17, "neighbours_ang": "1 Ru at 1.675, 1 Al at 2.069, 1 Al at 2.130", "moment_muB": 0.0}, {"start": "a shake of the best", "energy_eV": 0.0}], "structure": {"cell_ang": [[5.962, -4.216, 0.0], [5.962, 4.216, 0.0], [0.0, 0.0, 25.1]], "atoms_ang": ["Ru -0.001 2.110 6.254", "Al -1.490 0.003 6.297", "Ru 0.001 4.218 8.374", "Al -1.490 2.110 8.354", "Ru 0.000 6.325 10.461", "Al -1.490 4.217 10.466", "Ru 0.000 8.431 12.574", "Al -1.490 6.324 12.574", "Ru 0.000 10.537 14.690", "Al -1.490 8.430 14.676", "Ru 0.003 12.645 16.762", "Al -1.496 10.540 16.796", "Ru -0.015 14.760 18.951", "Al -1.492 12.653 18.826", "Ru 2.983 2.110 6.254", "Al 1.491 0.003 6.296", "Ru 2.981 4.218 8.374", "Al 1.491 2.110 8.353", "Ru 2.982 6.325 10.461", "Al 1.491 4.217 10.466", "Ru 2.981 8.431 12.574", "Al 1.491 6.324 12.574", "Ru 2.982 10.537 14.690", "Al 1.491 8.431 14.676", "Ru 2.979 12.645 16.762", "Al 1.491 10.540 16.808", "Ru 2.997 14.760 18.951", "Al 1.491 12.627 18.835", "Ru 5.962 2.111 6.254", "Al 4.472 0.003 6.297", "Ru 5.963 4.218 8.374", "Al 4.472 2.110 8.354", "Ru 5.963 6.325 10.460", "Al 4.472 4.217 10.466", "Ru 5.962 8.431 12.574", "Al 4.472 6.324 12.574", "Ru 5.968 10.538 14.696", "Al 4.472 8.430 14.676", "Ru 5.966 12.647 16.763", "Al 4.478 10.540 16.796", "Ru 5.935 14.761 18.887", "Al 4.474 12.653 18.826", "Ru 8.944 2.111 6.254", "Al 7.453 0.002 6.297", "Ru 8.943 4.218 8.374", "Al 7.453 2.110 8.354", "Ru 8.943 6.325 10.460", "Al 7.453 4.217 10.466", "Ru 8.943 8.431 12.574", "Al 7.453 6.324 12.574", "Ru 8.938 10.538 14.696", "Al 7.453 8.429 14.675", "Ru 8.939 12.647 16.763", "Al 7.453 10.538 16.834", "Ru 8.971 14.761 18.887", "Al 7.453 12.687 18.831", "H 7.453 2.472 19.848"]}}, "clean_slab_r2SCAN": {"work_function_eV": 4.8, "moment_muB_per_cell": 2.61, "largest_move_from_the_crystal's_sites_ang": 0.04}, "rigid_opening_with_guests_r2SCAN": {"columns": ["opening_ang", "energy_J_per_m2", "traction_GPa", "largest_moment_muB"], "rows": ["0 | 0.0 | 0.07 | –", "0.25 | 0.39 | 27.2 | –", "0.45 | 1.019 | 34.3 | –", "0.53 | 1.295 | 34.9 | –", "0.65 | 1.708 | 33.8 | 0.23", "0.9 | 2.487 | 28.3 | 0.31", "1.4 | 3.574 | 15.9 | 0.39", "2.2 | 4.351 | 5.36 | 0.42", "apart | 4.7 | – | 0.42"]}, "rigid_opening_clean_r2SCAN": {"columns": ["opening_ang", "energy_J_per_m2", "traction_GPa", "largest_moment_muB"], "rows": ["0 | 0.0 | 0.04 | –", "0.25 | 0.389 | 27.1 | –", "0.45 | 1.019 | 34.6 | –", "0.53 | 1.299 | 35.3 | –", "0.65 | 1.712 | 34.2 | 0.27", "0.9 | 2.511 | 29.4 | 0.34", "1.4 | 3.653 | 16.9 | 0.35", "2.2 | 4.492 | 5.88 | 0.33", "apart | 4.876 | – | 0.32"]}, "notes_on_the_results": {"doubts": ["From either of two starts, a single point for PBEsol's value kept under half the moments of the state that it repeats, so it may be another magnetic state's.", "From either of two starts, a single point for RPBE's value kept under half the moments of the state that it repeats, so it may be another magnetic state's.", "r²SCAN gave the host's atoms at the faces moments of up to 0.42 μB, though the crystal isn't a magnet. It tends to overstate metals' magnetism."]}, "run_times": ["r²SCAN relaxation of the crystal, in VASP (2 atoms): 242 s on 16 vCPUs (AMD EPYC).", "a search of cuts and their faces on the learned potential PET-MAD (14 atoms): 96 s on 16 vCPUs (AMD EPYC).", "r²SCAN relaxation of a slab, in VASP, 2 runs (14 atoms): 678 to 755 s each on 16 vCPUs (AMD EPYC, Intel Xeon).", "r²SCAN relaxation of a slab, from a shake, in VASP (14 atoms): 1,520 s on 16 vCPUs (AMD EPYC).", "a search of faces in a wider cell on the learned potential PET-MAD (56 atoms): 302 s on 16 vCPUs (AMD EPYC).", "r²SCAN relaxation of a slab, in VASP, 6 runs (56 to 57 atoms): 4,438 to 19,004 s each on 32 vCPUs (AMD EPYC, Intel Xeon).", "r²SCAN relaxation of a slab, from a shake, in VASP, 2 runs (56 to 57 atoms): 10,274 to 13,866 s each on 32 vCPUs (AMD EPYC).", "a search of a guest's sites on the learned potential PET-MAD (56 atoms): 85 s on 16 vCPUs (AMD EPYC).", "r²SCAN single point of the closed cell, in VASP, 3 runs (56 to 57 atoms): 1,090 to 2,026 s each on 32 vCPUs (AMD EPYC).", "r²SCAN single point of a slab, in VASP, 6 runs (56 to 57 atoms): 4,129 to 28,845 s each on 32 vCPUs (AMD EPYC, Intel Xeon).", "r²SCAN single point of a partly opened cut, in VASP, 14 runs (56 to 57 atoms): 2,620 to 19,994 s each on 32 vCPUs (AMD EPYC, Intel Xeon).", "PBEsol relaxation of the crystal, in VASP (2 atoms): 28 s on 16 vCPUs (AMD EPYC).", "PBEsol single point of the closed cell, in VASP, 2 runs (56 to 57 atoms): 920 to 1,749 s each on 32 vCPUs (AMD EPYC, Intel Xeon).", "PBEsol single point of a slab, in VASP, 8 runs (56 to 57 atoms): 2,849 to 9,019 s each on 32 vCPUs (AMD EPYC, Intel Xeon).", "PBEsol single point of a partly opened cut, in VASP, 2 runs (56 to 57 atoms): 1,486 to 2,756 s each on 32 vCPUs (AMD EPYC, Intel Xeon).", "RPBE relaxation of the crystal, in VASP (2 atoms): 31 s on 16 vCPUs (AMD EPYC).", "RPBE single point of the closed cell, in VASP, 2 runs (56 to 57 atoms): 760 to 1,494 s each on 32 vCPUs (AMD EPYC, Intel Xeon).", "RPBE single point of a slab, in VASP, 8 runs (56 to 57 atoms): 4,161 to 9,930 s each on 32 vCPUs (AMD EPYC, Intel Xeon).", "RPBE single point of a partly opened cut, in VASP, 2 runs (56 to 57 atoms): 1,496 to 2,888 s each on 32 vCPUs (AMD EPYC).", "r²SCAN+rVV10 single point of the closed cell, in VASP, 2 runs (56 to 57 atoms): 1,757 to 1,974 s each on 32 vCPUs (Intel Xeon).", "r²SCAN+rVV10 single point of a slab, in VASP, 6 runs (56 to 57 atoms): 3,779 to 15,416 s each on 32 vCPUs (AMD EPYC, Intel Xeon).", "r²SCAN+rVV10 single point of a partly opened cut, in VASP, 2 runs (56 to 57 atoms): 1,692 to 5,598 s each on 32 vCPUs (Intel Xeon).", "a search of a guest's sites under the faces on the learned potential PET-MAD (56 atoms): 38 s on 16 vCPUs (AMD EPYC).", "a search of a guest's sites in the crystal on the learned potential PET-MAD (56 atoms): 234 s on 16 vCPUs (AMD EPYC).", "r²SCAN relaxation of the crystal with its guest, in VASP, 5 runs (57 atoms): 2,676 to 6,804 s each on 32 vCPUs (AMD EPYC, Intel Xeon).", "r²SCAN relaxation of the crystal with its guest, from a shake, in VASP (57 atoms): 6,819 s on 32 vCPUs (Intel Xeon)."]}